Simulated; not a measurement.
{"formula": "ThPa3O8", "space_group": "R-3m", "property": "Bader charges", "method": {"name": "r²SCAN, with Bader's analysis of the density", "program": "our DFT code", "known_error": "In our tests on over 100 crystals, our DFT code's and VASP's mean charges of an element differed by 0.01 e in the median, and by about 0.3 e at most, in perchlorates, where our DFT code's match a calculation with all the electrons."}, "notes": ["A Bader charge is not an oxidation state: in a salt it's usually smaller, and in an alloy it also counts how the atoms share the space.", "Our own script averages the atoms' charges, and gives any maximum of the density on a bond between two like atoms of a non-metal or metalloid to those atoms.", "Electrons between the atoms, as in an electride, count as an atom's unless the density has a maximum there.", "The values leave out spin–orbit coupling.", "The remaining notes are on the crystal's structure and ground state.", "Few compounds of Pa have been made, so a missing competing phase is likelier than usual.", "A partly filled 5f shell has several states in r²SCAN, and a calculation can end in one that is up to 0.1 eV per atom above the lowest, with another gap and another ranking of the magnetic orders.", "r²SCAN can give a metal moments that are too large, or that the real one lacks, and can choose the wrong order."], "caution": "The crystal's structure or ground state is in some doubt; see the notes after the results.", "values": {"mean_charges_e": {"Th": 2.74, "Pa": 2.7, "O": -1.36}, "mean_basin_volumes_Å3": {"Th": 17.0, "Pa": 16.5, "O": 12.5}}, "structure": {"cell": {"a": 3.89, "c": 38.158}, "sites": [["Th", "3a", 0, 0, 0], ["Pa", "3b", 0, 0, 0.5], ["Pa", "6c", 0, 0, 0.2491], ["O", "6c", 0, 0, 0.0643], ["O", "6c", 0, 0, 0.1876], ["O", "6c", 0, 0, 0.3114], ["O", "6c", 0, 0, 0.4379]], "relaxed_in": "r²SCAN", "starting_structure": "a guess, made by putting other elements into another crystal's structure, and relaxing or resizing it with learned potentials"}, "ground_state": {"method": "r²SCAN", "program": "our DFT code", "energy_above_hull_meV_per_atom": 14, "magnetic_order": "ferromagnetic", "kind_of_order_is_decided_in_this_method": false}, "notes_on_the_results": {"notes": ["The remaining notes are on the crystal's structure and ground state.", "The ground state's moments on protactinium are the spins alone, without the orbital moments that spin–orbit coupling brings. The real moments on protactinium, and their order, may be quite different, or they may vanish.", "The magnetic order is undecided, since the lowest states are too close to rank with confidence.", "r²SCAN puts the filled 5f levels of protactinium too high and the empty ones too low, which can close a gap, and then makes its magnetic order unreliable. Such salts are usually insulators, so the real crystal may well have a gap.", "Spin–orbit coupling takes the ground state's density of states at the Fermi level from 0.44 to 0.77 per eV per atom. So large a change may come from a sharp peak, and is then unreliable.", "Spin–orbit coupling takes the ground state's largest spin moment from 0.72 to 0.39 μB."]}, "run_times": {"this_property": ["Our DFT code, r²SCAN single point with Bader charges (12 atoms, 784 k-points, spin-polarised): 62 s on 16 vCPUs (Intel Xeon)."]}}